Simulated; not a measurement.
{"formula": "FrLiTe", "space_group": "P4/nmm", "property": "relaxed structure and formation energy", "method": {"name": "r²SCAN+rVV10", "program": "dft", "known_error": "On compounds with a large volume per atom in our tests, it missed measured formation enthalpies by 0.06 eV per atom and volumes by 1.7% on average."}, "notes": ["A learned potential took the relaxation's first steps, and DFT finished it. No distortion of lower symmetry was looked for, except any that an order of spins or orbitals brings, so the crystal may be unstable against one.", "The values with spin–orbit coupling rest on a further run, with no atom moved. All the others leave it out.", "The hull is built from a list of measured and predicted phases of these elements, in the same method. Most of those were relaxed by a learned potential and then loosely by DFT, which in a few left the potential's cell as it was.", "The formation energy is relative to bcc Fr (a calculated form, as the solid has never been made), bcc Li and trigonal Te.", "Nearly all the compounds of Fr from which the hull is built are copies of like elements' compounds, so a missing competing phase is likelier than usual.", "Francium has no stable isotope, so this crystal is radioactive.", "The gap in r²SCAN+rVV10 is typically 20 to 30% too narrow, by our tests.", "With spin–orbit coupling a gap in r²SCAN+rVV10 is usually too narrow, so it needn't be nearer the real one than the gap without."], "structure": {"origin_choice": 2, "cell": {"a": 5.036, "c": 8.423}, "sites": [["Fr", "2c", 0.25, 0.25, 0.3466], ["Li", "2a", 0.75, 0.25, 0], ["Te", "2c", 0.25, 0.25, 0.8303]], "relaxed_in": "r²SCAN+rVV10", "before_relaxation": {"source": "a guess, made by putting other elements into another crystal's structure, with its cell estimated from like compounds, by learned potentials and a fit to DFT's volumes", "space_group": "P4/nmm", "origin_choice": 2, "cell": {"a": 5.112, "c": 8.38}, "sites": [["Fr", "2c", 0.25, 0.25, 0.3414], ["Li", "2a", 0.75, 0.25, 0], ["Te", "2c", 0.25, 0.25, 0.8255]]}}, "values": {"formation_energy_eV_per_atom": -1.223, "energy_above_hull_meV_per_atom": 0, "band_gap_eV": 2.39, "gap_is_direct": false, "least_direct_gap_eV": 2.48, "density_g_per_cm3": 5.56, "volume_Å3_per_atom": 35.61, "magnetic_order": "none", "formation_energy_with_spin_orbit_eV_per_atom": -1.224, "band_gap_with_spin_orbit_eV": 2.12, "least_direct_gap_with_spin_orbit_eV": 2.22, "dimensions_of_bonding": 3, "is_polar": false, "nearest_neighbours_Å": {"Li–Te": 2.9, "Fr–Li": 3.86}, "neighbours": {"Fr": "4 Li at 3.86 Å, 6 Te (4 at 3.86, 1 at 4.07 and 1 at 4.35 Å) and 4 Fr at 4.40 Å", "Li": "4 Te at 2.90 Å, 4 Li at 3.56 Å and 4 Fr at 3.86 Å [LiTe₄ tetrahedron, angles 104 to 121°]", "Te": "4 Li at 2.90 Å and 5 Fr (4 at 3.86 and 1 at 4.07 Å)"}, "lowest_mixture_of_other_formulas": [{"formula": "FrLi3Te2", "space_group": "C2/m", "share_of_atoms": 0.667, "formation_energy_eV_per_atom": -1.182, "structure_is_by_analogy": true}, {"formula": "Fr2Te", "space_group": "Pnma", "share_of_atoms": 0.333, "formation_energy_eV_per_atom": -1.177, "structure_is_by_analogy": true}], "energy_above_that_mixture_meV_per_atom": -43}, "notes_on_the_results": {"notes": ["Through its 4 Te, Li shares edges with 4 Li, and corners with 4 Li (Li–Te–Li 121°). That count leaves out Fr.", "Another structure of this formula, one built by analogy with a form of NaLiTe, in space group Pnma, lies 38 meV per atom above the crystal.", "The relaxed crystal is itself among the listed phases, one built by analogy with a form of CsNaTe.", "No moments survive from a start with parallel spins.", "The band gap is indirect, from Z to Γ. The least direct gap lies at Γ."]}, "run_times": {"relaxation_and_ground_state": ["The learned potential PET-MAD, first guess at the structure, which DFT may not use (6 atoms): 11 s on 4 vCPUs (AMD EPYC).", "r²SCAN+rVV10 single point, 2 runs (6 atoms): 24 s (75 k-points, spin-polarised) and 27 s (36 k-points) on 4 vCPUs (Intel Xeon).", "r²SCAN+rVV10 relaxation, 2 runs (6 atoms): 45 s (75 k-points, 6 steps) and 45 s (192 k-points, 4 steps) on 4 vCPUs (Intel Xeon).", "r²SCAN+rVV10 single point with band energies, 2 runs (6 atoms, 75 k-points): 13 s (bands at 6 k-points) and 17 s (bands at 40 k-points) on 4 vCPUs (Intel Xeon).", "r²SCAN+rVV10+SOC single point with band energies (6 atoms, 36 k-points, bands at 11 k-points): 2.4 min on 4 vCPUs (Intel Xeon).", "r²SCAN+rVV10+SOC single point with band energies (6 atoms, 36 k-points, with a search for the band edges over many further k-points): 96 s on 16 vCPUs (Intel Xeon).", "Together these used 47 vCPU-minutes."]}}